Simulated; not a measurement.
{"series": "Adsorption of H2S and the thiols, RSH, on diamond(100)-(2×1), with one H on each dimer atom", "what_changes": "the group R", "about": "These values are gathered from the members' own records, and the series may have further members that aren't given here. A pair of members is compared in the methods that have both. The methods disagree on it if two put it in opposite orders, each by more than any stated margin, and it's otherwise too close to tell if one is within that margin. Signs are counted likewise. A percentage is null where the mean size is within the margin. Agreement between methods doesn't show that they're right.", "quantities": [{"quantity": "adsorption energy, in eV", "methods_and_checks": ["Plane-wave PAW DFT, with one adsorbate in a periodic slab's cell. A learned potential proposed the poses, r²SCAN+rVV10 relaxed the best, and the other functionals took its lowest structure, which they relaxed again on metals and left as it was elsewhere, so another form may be lower in them. Each value is for the lowest structure found in which the adsorbate stays whole, counted from the clean slab and the free adsorbate, and is negative for binding. A member that reacted in every start, or in effect in its lowest structure, is missing. Reactions weren't searched for and no barrier was calculated, so a member with no remark on a lower product may be only metastable too. Members can also differ in their cell, as each one's coverage shows, and unlike surfaces in their slab's thickness and in how fully they're ended."], "members": [{"member": "H2S", "note": "1.0 per nm²; no bond to the surface; its class is unchecked against measurements", "r²SCAN+rVV10": -0.16, "rev-vdW-DF2": -0.14, "RPBE-D3": -0.17, "HSE06-D3": -0.18, "ωB97M-V": -0.18}, {"member": "MeSH", "note": "1.0 per nm²; no bond to the surface; its class is unchecked against measurements", "r²SCAN+rVV10": -0.25, "rev-vdW-DF2": -0.21, "RPBE-D3": -0.26, "HSE06-D3": -0.26, "ωB97M-V": -0.29}, {"member": "EtSH", "note": "1.0 per nm²; no bond to the surface; its class is unchecked against measurements", "r²SCAN+rVV10": -0.33, "rev-vdW-DF2": -0.29, "RPBE-D3": -0.32, "HSE06-D3": -0.34, "ωB97M-V": -0.39}, {"member": "BuSH", "note": "1.0 per nm²; no bond to the surface; its class is unchecked against measurements", "r²SCAN+rVV10": -0.47, "rev-vdW-DF2": -0.42, "RPBE-D3": -0.46, "HSE06-D3": -0.49, "ωB97M-V": -0.56}, {"member": "HexSH", "note": "1.0 per nm²; no bond to the surface; without the slab its periodic images attract it by 0.05 eV in r²SCAN+rVV10; its class is unchecked against measurements", "r²SCAN+rVV10": -0.61, "rev-vdW-DF2": -0.53, "RPBE-D3": -0.57, "HSE06-D3": -0.63, "ωB97M-V": -0.73}, {"member": "PhSH", "note": "1.0 per nm²; no bond to the surface; its class is unchecked against measurements", "r²SCAN+rVV10": -0.52, "rev-vdW-DF2": -0.45, "RPBE-D3": -0.48, "HSE06-D3": -0.56, "ωB97M-V": -0.63}], "agreement": {"margin": 0.05, "all methods": {"on_each_member's_sign": {"agree": 6, "disagree": 0}, "on_each_pair's_order": {"agree": 14, "disagree": 0, "too_close_to_tell": 1}}, "rev-vdW-DF2 against r²SCAN+rVV10": {"on_each_member's_sign": {"agree": 6, "disagree": 0}, "on_each_pair's_order": {"agree": 14, "disagree": 0, "too_close_to_tell": 1}, "mean_difference": 0.05, "mean_absolute_difference_as_percent_of_the_mean_size": 12.8, "mean_absolute_difference_in_changes_between_members_as_percent_of_their_mean_size": 12.5}, "RPBE-D3 against r²SCAN+rVV10": {"on_each_member's_sign": {"agree": 6, "disagree": 0}, "on_each_pair's_order": {"agree": 14, "disagree": 0, "too_close_to_tell": 1}, "mean_difference": 0.0133, "mean_absolute_difference_as_percent_of_the_mean_size": 5.1, "mean_absolute_difference_in_changes_between_members_as_percent_of_their_mean_size": 12.5}, "HSE06-D3 against r²SCAN+rVV10": {"on_each_member's_sign": {"agree": 6, "disagree": 0}, "on_each_pair's_order": {"agree": 14, "disagree": 0, "too_close_to_tell": 1}, "mean_difference": -0.02, "mean_absolute_difference_as_percent_of_the_mean_size": 5.1, "mean_absolute_difference_in_changes_between_members_as_percent_of_their_mean_size": 5.6}, "ωB97M-V against r²SCAN+rVV10": {"on_each_member's_sign": {"agree": 6, "disagree": 0}, "on_each_pair's_order": {"agree": 14, "disagree": 0, "too_close_to_tell": 1}, "mean_difference": -0.0733, "mean_absolute_difference_as_percent_of_the_mean_size": 18.8, "mean_absolute_difference_in_changes_between_members_as_percent_of_their_mean_size": 23.1}}}]}